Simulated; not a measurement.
{"subject": "Diffusion of O along the Σ5 (310)[001] symmetric tilt boundary of Ag (fcc)", "series": ["Solutes and the host's own atoms diffusing along the Σ5 (310)[001] symmetric tilt boundary of Ag (fcc), in which the moving element changes", "Diffusion of O along grain boundaries of Ag (fcc), in which the boundary changes", "Diffusion of O along the Σ5 (310)[001] symmetric tilt boundary of metals, in which the host changes"], "method": "Plane-wave PAW r²SCAN, at a cutoff of 540 eV, with no spin–orbit coupling, zero-point energy, tunnelling or entropy. The periodic cell has 160 sites and one defect, 10.5 Å from its images. Its size is fixed, as are the atoms at its second boundary, 13.4 Å away. The perfect crystal's cell has 108 sites, and meshes that are about as dense. A learned potential proposed the defect's forms and the hops between them, some of several atoms at once, within about 4.5 Å of the boundary. An optimiser of ours then relaxed on r²SCAN's forces the forms that might be lowest, and the forms and saddles of the lowest routes, aiming at 0.03 eV/Å, on 4 k-points and with a Gaussian smearing of 0.25 eV. Those runs had no spin. Hops in which atoms pass from site to site in a ring round the cell were left out. Each relaxed hop was traced from end to end, in steps that move no atom by more than about 1 Å, so a short one may have no points but its ends and its top. No frequencies were calculated. Each energy is a single point on 19 k-points, with a search for lower electronic states, extrapolated from a smearing of 0.15 eV. There the program solves a few k-points and interpolates to the rest, and the search's trials take a coarser mesh. The other methods are such single points on r²SCAN's deciding structures, on 19 k-points, scaled to their own volume of Ag: PBEsol (510 eV, lengths × 0.9869) and RPBE (510 eV, lengths × 1.0255). Lengths, charges and moments are r²SCAN's. A route is a chain of hops that carries O on without end, at least partly along the named direction, and its migration barrier is its highest point over that defect's lowest form. Each activation energy counts from the lowest state in its own cell, so where the boundary binds the mover it can have a higher one than the crystal and still carry more. An activation energy adds the cost of forming that defect from the lowest state of O in the same cell, with the host's atoms taken from or given to the perfect crystal. O was made to travel only as an interstitial.", "known_errors": "In random cases without a gap, a second search, twice as hard and on another potential, changed the easiest direction's value by 0.03 eV on average (2% of the mean value), and by over 0.1 eV in 4 of 32, and the other direction's by 0.02 eV on average (1% of the mean value), and by over 0.1 eV in 3 of 32. In tests, mostly of metals' grain boundaries, a new search in a cell of about twice the area changed the easiest direction's value by 0.15 eV on average (8% of the mean value), and by over 0.1 eV in 7 of 12, and the other direction's by 0.13 eV on average (6% of the mean value), and by over 0.1 eV in 3 of 11. One ordered boundary or interface at 0 K isn't a real one, which is more disordered and has many routes.", "lab_check": "This sort missed its lab check, of activation energies in metals. Differences between guests in one metal were off by 0.41 eV, or 148% of their measured size. Differences between metals' self-diffusion were off by 0.50 eV, or 54% of their measured size. Most guests' measurements are of the triple product, which includes segregation, and were compared with the route's top over the guest in the perfect crystal. The median of three of our higher-energy boundaries stood for a polycrystal. Each was taken in its easiest direction, though a real polycrystal needs the harder ones too.", "clean_boundary": {"method": "r²SCAN", "crystal": "fcc", "sigma": 5, "disorientation_deg": 36.87, "energy_J_m2": 0.552, "excess_volume_A": 0.39, "work_of_separation_J_m2": 1.64, "roomiest_hole_radius_A": 2.33, "roomiest_hole_radius_in_the_bulk_A": 2.05, "repeat_in_coincidence_cells": 1, "found_by": "A search of 2,665 trials on interatomic potentials, ranked by the learned PET-MAD, varied the grains' slide, the boundary's number of atoms and its repeat, at the crystal's composition. r²SCAN relaxed the lowest candidates, and this is the lowest of those that ended soundly, or the simplest that ties with it."}, "in_the_perfect_crystal": [{"defect": "O on a site", "searched": {"PET-MAD": {"starts": 5, "forms": 1}, "r²SCAN": {"forms": 1}}, "forms": [{"form": "A", "O": {"neighbours_A": {"Ag": [2.29, 2.29, 2.31, 2.31]}, "next_atom_beyond_those_A": 3.04, "Voronoi_volume_A3": 16.0, "from_the_nearest_Ag_site_A": 1.06, "Bader_charge_e": -0.98}, "over_the_lowest_form_eV": {"r²SCAN": 0.0}}], "lowest_form_over_the_lowest_state_of_O_here_eV": {"r²SCAN": 0.38, "PBEsol": 0.25, "RPBE": 0.27}}, {"defect": "O as an interstitial", "searched": {"PET-MAD": {"starts": 23, "forms": 2, "paths": 8}, "r²SCAN": {"forms": 2, "paths": 1}}, "forms": [{"form": "A", "O": {"neighbours_A": {"Ag": [2.24, 2.25, 2.25, 2.25, 2.25, 2.25]}, "next_atom_beyond_those_A": 3.57, "Voronoi_volume_A3": 11.3, "Bader_charge_e": -1.06}, "over_the_lowest_form_eV": {"r²SCAN": 0.0}}, {"form": "B", "O": {"neighbours_A": {"Ag": [2.11, 2.11, 2.12, 2.12]}, "next_atom_beyond_those_A": 3.41, "Voronoi_volume_A3": 13.5, "Bader_charge_e": -1.02}, "over_the_lowest_form_eV": {"r²SCAN": 0.38}}], "lowest_form_over_the_lowest_state_of_O_here_eV": {"r²SCAN": 0.0, "PBEsol": 0.0, "RPBE": 0.0}, "main_hops": [{"hop": 1, "between_forms": ["A", "B"], "atoms_that_move_A": [["O", 1.78]], "O_at_the_top": {"neighbours_A": {"Ag": [2.1, 2.1, 2.11, 2.37]}, "next_atom_beyond_those_A": 2.85, "Voronoi_volume_A3": 12.8, "Bader_charge_e": -1.02}, "top_over_its_two_ends_eV": {"r²SCAN": [0.47, 0.09]}, "top_over_the_lowest_form_eV": {"r²SCAN": 0.47}}], "lowest_route_in_any_direction": {"hops_in_a_repeat": 2, "repeat_A": 2.9, "highest_hop": 1, "migration_barrier_eV": {"r²SCAN": 0.47, "PBEsol": 0.47, "RPBE": 0.36}}}], "at_the_boundary": [{"defect": "O on a site", "searched": {"PET-MAD": {"starts": 24, "forms": 9}, "r²SCAN": {"forms": 2}}, "forms": [{"form": "A", "O": {"height_A": 1.1, "neighbours_A": {"Ag": [2.23, 2.24, 2.28, 2.28]}, "next_atom_beyond_those_A": 2.96, "Voronoi_volume_A3": 16.2, "from_the_nearest_Ag_site_A": 1.17, "Bader_charge_e": -1.01}, "over_the_lowest_form_eV": {"r²SCAN": 0.0}}], "lowest_form_over_the_lowest_state_of_O_here_eV": {"r²SCAN": 0.43, "PBEsol": 0.44, "RPBE": 0.3}}, {"defect": "O as an interstitial", "searched": {"PET-MAD": {"starts": 66, "forms": 14, "paths": 98}, "r²SCAN": {"forms": 5, "paths": 5, "further_tops_looked_at": 8}}, "forms": [{"form": "A", "O": {"height_A": 0.07, "neighbours_A": {"Ag": [2.27, 2.31, 2.31, 2.32, 2.33, 2.53, 2.68]}, "next_atom_beyond_those_A": 3.85, "Voronoi_volume_A3": 12.3, "Bader_charge_e": -1.05}, "over_the_lowest_form_eV": {"r²SCAN": 0.0}}, {"form": "B", "O": {"height_A": 0.0, "neighbours_A": {"Ag": [2.31, 2.45, 2.46, 2.46, 2.47, 2.48, 2.49]}, "next_atom_beyond_those_A": 3.2, "Voronoi_volume_A3": 13.1, "Bader_charge_e": -1.01}, "over_the_lowest_form_eV": {"r²SCAN": 0.03}}, {"form": "C", "O": {"height_A": 1.62, "neighbours_A": {"Ag": [2.22, 2.32, 2.33, 2.33, 2.33]}, "next_atom_beyond_those_A": 3.0, "Voronoi_volume_A3": 13.2, "Bader_charge_e": -1.02}, "over_the_lowest_form_eV": {"r²SCAN": 0.13}}, {"form": "D", "O": {"height_A": 1.39, "neighbours_A": {"Ag": [2.17, 2.21, 2.22, 2.23]}, "next_atom_beyond_those_A": 3.06, "Voronoi_volume_A3": 14.3, "Bader_charge_e": -1.01}, "over_the_lowest_form_eV": {"r²SCAN": 0.25}}, {"form": "E", "O": {"height_A": 0.0, "neighbours_A": {"Ag": [2.21, 2.24, 2.24, 2.27, 2.27]}, "next_atom_beyond_those_A": 3.31, "Voronoi_volume_A3": 13.6, "Bader_charge_e": -1.03}, "over_the_lowest_form_eV": {"r²SCAN": 0.31}}], "lowest_form_over_the_lowest_state_of_O_here_eV": {"r²SCAN": 0.0, "PBEsol": 0.0, "RPBE": 0.0}, "main_hops": [{"hop": 1, "between_forms": ["C", "D"], "atoms_that_move_A": [["O", 1.02]], "O_at_the_top": {"height_A": 1.39, "neighbours_A": {"Ag": [2.17, 2.21, 2.22, 2.23]}, "next_atom_beyond_those_A": 3.06, "Voronoi_volume_A3": 14.3, "Bader_charge_e": -1.01}, "top": "Its higher end, as no barrier was found between the two.", "top_over_its_two_ends_eV": {"r²SCAN": [0.12, 0.0]}, "top_over_the_lowest_form_eV": {"r²SCAN": 0.25}}, {"hop": 2, "between_forms": ["B", "C"], "atoms_that_move_A": [["O", 3.08]], "O_at_the_top": {"height_A": 1.26, "neighbours_A": {"Ag": [2.15, 2.19, 2.23, 2.43, 2.6]}, "next_atom_beyond_those_A": 2.99, "Voronoi_volume_A3": 14.5, "Bader_charge_e": -1.01}, "top_over_its_two_ends_eV": {"r²SCAN": [0.28, 0.18]}, "top_over_the_lowest_form_eV": {"r²SCAN": 0.31}}, {"hop": 3, "between_forms": ["A", "D"], "atoms_that_move_A": [["O", 1.94]], "O_at_the_top": {"height_A": 0.95, "neighbours_A": {"Ag": [2.16, 2.18, 2.2, 2.45, 2.6]}, "next_atom_beyond_those_A": 2.96, "Voronoi_volume_A3": 14.2, "Bader_charge_e": -1.02}, "top_over_its_two_ends_eV": {"r²SCAN": [0.32, 0.07]}, "top_over_the_lowest_form_eV": {"r²SCAN": 0.32}}, {"hop": 4, "between_forms": ["C", "E"], "atoms_that_move_A": [["O", 1.93]], "O_at_the_top": {"height_A": 0.6, "neighbours_A": {"Ag": [2.17, 2.19, 2.28, 2.28]}, "next_atom_beyond_those_A": 2.79, "Voronoi_volume_A3": 13.7, "Bader_charge_e": -1.02}, "top_over_its_two_ends_eV": {"r²SCAN": [0.27, 0.1]}, "top_over_the_lowest_form_eV": {"r²SCAN": 0.41}}, {"hop": 5, "between_forms": ["B", "E"], "atoms_that_move_A": [["O", 2.83]], "O_at_the_top": {"height_A": 0.0, "neighbours_A": {"Ag": [2.14, 2.14, 2.24, 2.24]}, "next_atom_beyond_those_A": 2.85, "Voronoi_volume_A3": 13.8, "Bader_charge_e": -1.02}, "top_over_its_two_ends_eV": {"r²SCAN": [0.62, 0.35]}, "top_over_the_lowest_form_eV": {"r²SCAN": 0.65}}], "lowest_route_along_[001]": {"hops_in_a_repeat": 4, "repeat_A": {"[001]": 4.1, "[1-30]": 0.0}, "highest_hop": 3, "migration_barrier_eV": {"r²SCAN": 0.32, "PBEsol": 0.36, "RPBE": 0.25}}, "lowest_route_along_[1-30]": {"hops_in_a_repeat": 3, "repeat_A": {"[001]": 0.0, "[1-30]": 6.49}, "highest_hop": 5, "migration_barrier_eV": {"r²SCAN": 0.65, "PBEsol": 0.72, "RPBE": 0.53}}}], "result": {"in the perfect crystal": {"carried_in_r²SCAN_by": "O as an interstitial", "activation_energy_eV": {"r²SCAN": 0.47, "PBEsol": 0.47, "RPBE": 0.36}}, "along [001]": {"carried_in_r²SCAN_by": "O as an interstitial", "activation_energy_eV": {"r²SCAN": 0.32, "PBEsol": 0.36, "RPBE": 0.25}}, "along [1-30]": {"carried_in_r²SCAN_by": "O as an interstitial", "activation_energy_eV": {"r²SCAN": 0.65, "PBEsol": 0.72, "RPBE": 0.53}}, "segregation_energy_eV_negative_if_bound": {"r²SCAN": -0.7, "PBEsol": -0.91, "RPBE": -0.61}, "easiest_top_over_the_lowest_state_in_the_perfect_crystal_eV": {"r²SCAN": -0.39, "PBEsol": -0.55, "RPBE": -0.36}, "easiest_direction_less_the_perfect_crystal_eV": {"r²SCAN": -0.16, "PBEsol": -0.12, "RPBE": -0.11}, "agreement": "The methods agree on the sign. In r²SCAN, PBEsol and RPBE the activation energy is lower along the boundary. They span 0.05 eV, or 31% of the largest.", "with_the_segregation_energy_counted": {"about": "That difference plus the segregation energy is the change in the activation energy of the flux of O, while it's dilute and in equilibrium with the perfect crystal. A strongly bound one soon fills its sites, and then gains less.", "easiest_direction_less_the_perfect_crystal_eV": {"r²SCAN": -0.86, "PBEsol": -1.02, "RPBE": -0.72}, "agreement": "The methods agree on the sign. In r²SCAN, PBEsol and RPBE that flux has a lower activation energy along the boundary. They span 0.30 eV, or 29% of the largest."}, "log10_rates": {"about": "The common logarithm of (kT/h) exp(−E/kT), per second, with that activation energy as E. The prefactor is assumed, and entropies and correlation are left out, so it may be off by a few powers of ten.", "at_100_C": {"easiest direction": {"r²SCAN": 8.6, "PBEsol": 8.0, "RPBE": 9.5, "spread": 1.5}, "perfect crystal": {"r²SCAN": 6.5, "PBEsol": 6.5, "RPBE": 8.0, "spread": 1.5}}, "at_400_C": {"easiest direction": {"r²SCAN": 10.8, "PBEsol": 10.5, "RPBE": 11.3, "spread": 0.8}, "perfect crystal": {"r²SCAN": 9.6, "PBEsol": 9.6, "RPBE": 10.5, "spread": 0.9}}}}, "structures": {"of": "O as an interstitial, at the boundary, relaxed in r²SCAN", "cell_A": [[8.2101, 6.4907, 0.0], [-8.2101, 6.4907, 0.0], [0.0, 0.0, 26.7494]], "boundary_at_z_A": 13.37, "symbols": "Ag Ag Ag Ag Ag Ag Ag Ag Ag Ag Ag Ag Ag Ag Ag Ag Ag Ag Ag Ag Ag Ag Ag Ag Ag Ag Ag Ag Ag Ag Ag Ag Ag Ag Ag Ag Ag Ag Ag Ag Ag Ag Ag Ag Ag Ag Ag Ag Ag Ag Ag Ag Ag Ag Ag Ag Ag Ag Ag Ag Ag Ag Ag Ag Ag Ag Ag Ag Ag Ag Ag Ag Ag Ag Ag Ag Ag Ag Ag Ag Ag Ag Ag Ag Ag Ag Ag Ag Ag Ag Ag Ag Ag Ag Ag Ag Ag Ag Ag Ag Ag Ag Ag Ag Ag Ag Ag Ag Ag Ag Ag Ag Ag Ag Ag Ag Ag Ag Ag Ag Ag Ag Ag Ag Ag Ag Ag Ag Ag Ag Ag Ag Ag Ag Ag Ag Ag Ag Ag Ag Ag Ag Ag Ag Ag Ag Ag Ag Ag Ag Ag Ag Ag Ag Ag Ag Ag Ag Ag Ag O", "lowest_form_A": [[-3.08, 10.75, 0.0], [-1.03, 8.63, 0.0], [-3.08, 6.84, 1.32], [-1.03, 11.35, 1.8], [-1.03, 11.35, 24.95], [-3.08, 6.84, 25.42], [1.03, 4.26, 0.0], [3.08, 2.14, 0.0], [1.03, 0.36, 1.32], [3.08, 4.86, 1.8], [3.08, 4.86, 24.95], [1.03, 0.36, 25.42], [1.03, 10.75, 0.0], [3.08, 8.63, 0.0], [1.03, 6.84, 1.32], [3.08, 11.35, 1.8], [3.08, 11.35, 24.95], [1.03, 6.84, 25.42], [5.13, 10.75, 0.0], [7.18, 8.63, 0.0], [5.13, 6.84, 1.32], [7.18, 11.35, 1.8], [7.18, 11.35, 24.95], [5.13, 6.84, 25.42], [-3.08, 9.4, 2.42], [-1.03, 7.5, 3.12], [-3.08, 11.98, 3.78], [-1.03, 10.06, 4.4], [-3.08, 8.11, 5.04], [-1.03, 12.65, 5.71], [-3.08, 10.7, 6.36], [-1.03, 8.76, 6.99], [-3.08, 6.81, 7.65], [-1.03, 11.35, 8.32], [-3.08, 9.4, 8.96], [-1.03, 7.49, 9.58], [-3.08, 11.98, 10.22], [-1.04, 10.06, 10.95], [-3.07, 8.1, 11.56], [-1.04, 12.62, 12.04], [-0.98, 8.65, 13.37], [-2.82, 10.76, 13.47], [-1.0, 12.63, 14.72], [-3.07, 8.11, 15.19], [-1.02, 10.06, 15.8], [-3.07, 11.97, 16.5], [-1.03, 7.48, 17.17], [-3.08, 9.4, 17.79], [-1.03, 11.35, 18.43], [-3.08, 6.81, 19.1], [-1.03, 8.76, 19.75], [-3.08, 10.7, 20.39], [-1.03, 12.65, 21.04], [-3.08, 8.11, 21.71], [-1.03, 10.06, 22.35], [-3.08, 11.98, 22.97], [-1.03, 7.49, 23.63], [-3.08, 9.4, 24.33], [1.03, 2.91, 2.42], [3.08, 1.0, 3.12], [1.02, 5.49, 3.78], [3.08, 3.57, 4.41], [1.02, 1.62, 5.04], [3.08, 6.16, 5.71], [1.02, 4.21, 6.36], [3.08, 2.27, 7.0], [1.02, 0.32, 7.65], [3.08, 4.86, 8.32], [1.02, 2.91, 8.96], [3.07, 0.99, 9.59], [1.02, 5.49, 10.22], [3.07, 3.56, 10.92], [1.01, 1.61, 11.56], [3.07, 6.25, 11.99], [3.08, 2.08, 13.37], [0.76, 4.28, 13.45], [3.07, 6.21, 14.73], [1.02, 1.62, 15.19], [3.08, 3.55, 15.84], [1.02, 5.47, 16.5], [3.08, 0.99, 17.16], [1.02, 2.91, 17.79], [3.08, 4.86, 18.43], [1.03, 0.32, 19.1], [3.08, 2.27, 19.75], [1.03, 4.21, 20.39], [3.08, 6.16, 21.03], [1.03, 1.62, 21.71], [3.08, 3.57, 22.34], [1.03, 5.49, 22.97], [3.08, 1.0, 23.63], [1.03, 2.91, 24.33], [1.02, 9.4, 2.42], [3.08, 7.5, 3.12], [1.02, 11.98, 3.78], [3.08, 10.06, 4.4], [1.02, 8.12, 5.04], [3.08, 12.65, 5.72], [1.02, 10.71, 6.35], [3.08, 8.77, 6.99], [1.02, 6.82, 7.63], [3.08, 11.36, 8.31], [1.01, 9.41, 8.94], [3.08, 7.5, 9.54], [1.01, 11.96, 10.24], [3.08, 10.07, 10.92], [1.03, 8.15, 11.53], [3.07, 12.59, 12.05], [3.08, 8.78, 13.37], [1.0, 10.84, 13.38], [3.08, 12.59, 14.7], [1.04, 8.13, 15.21], [3.08, 10.06, 15.83], [1.03, 11.96, 16.52], [3.08, 7.48, 17.18], [1.02, 9.41, 17.81], [3.08, 11.35, 18.44], [1.02, 6.81, 19.11], [3.08, 8.76, 19.75], [1.02, 10.7, 20.39], [3.08, 12.65, 21.04], [1.03, 8.11, 21.71], [3.08, 10.06, 22.34], [1.03, 11.98, 22.97], [3.08, 7.49, 23.63], [1.03, 9.4, 24.33], [5.13, 9.4, 2.42], [7.18, 7.5, 3.12], [5.13, 11.98, 3.78], [7.19, 10.06, 4.4], [5.13, 8.12, 5.04], [7.18, 12.65, 5.71], [5.13, 10.71, 6.35], [7.19, 8.76, 7.0], [5.13, 6.82, 7.63], [7.18, 11.35, 8.31], [5.14, 9.41, 8.94], [7.18, 7.48, 9.58], [5.13, 11.96, 10.24], [7.19, 10.06, 10.95], [5.12, 8.15, 11.53], [7.19, 12.62, 12.04], [7.13, 8.66, 13.37], [5.15, 10.84, 13.36], [7.16, 12.63, 14.71], [5.12, 8.12, 15.2], [7.17, 10.05, 15.8], [5.12, 11.96, 16.51], [7.18, 7.48, 17.18], [5.13, 9.4, 17.81], [7.18, 11.35, 18.43], [5.13, 6.81, 19.11], [7.18, 8.76, 19.76], [5.13, 10.7, 20.4], [7.18, 12.65, 21.04], [5.13, 8.11, 21.71], [7.18, 10.06, 22.35], [5.13, 11.98, 22.97], [7.18, 7.5, 23.63], [5.13, 9.4, 24.33], [3.08, 4.4, 13.3]], "top_of_the_easiest_route_A": [[-3.08, 10.75, 0.0], [-1.03, 8.63, 0.0], [-3.08, 6.84, 1.32], [-1.03, 11.35, 1.8], [-1.03, 11.35, 24.95], [-3.08, 6.84, 25.42], [1.03, 4.26, 0.0], [3.08, 2.14, 0.0], [1.03, 0.36, 1.32], [3.08, 4.86, 1.8], [3.08, 4.86, 24.95], [1.03, 0.36, 25.42], [1.03, 10.75, 0.0], [3.08, 8.63, 0.0], [1.03, 6.84, 1.32], [3.08, 11.35, 1.8], [3.08, 11.35, 24.95], [1.03, 6.84, 25.42], [5.13, 10.75, 0.0], [7.18, 8.63, 0.0], [5.13, 6.84, 1.32], [7.18, 11.35, 1.8], [7.18, 11.35, 24.95], [5.13, 6.84, 25.42], [-3.09, 9.4, 2.42], [-1.04, 7.49, 3.11], [-3.09, 11.97, 3.77], [-1.04, 10.05, 4.39], [-3.1, 8.1, 5.04], [-1.06, 12.63, 5.72], [-3.11, 10.68, 6.35], [-1.06, 8.75, 6.98], [-3.11, 6.79, 7.64], [-1.09, 11.33, 8.34], [-3.12, 9.38, 8.94], [-1.06, 7.48, 9.56], [-3.18, 11.94, 10.31], [-1.08, 10.06, 10.94], [-3.07, 8.05, 11.54], [-1.08, 12.6, 12.1], [-0.99, 8.66, 13.38], [-2.73, 10.82, 13.9], [-0.87, 12.72, 14.76], [-3.05, 8.14, 15.2], [-0.9, 10.08, 15.84], [-3.0, 12.01, 16.54], [-0.99, 7.49, 17.17], [-3.02, 9.43, 17.8], [-0.98, 11.37, 18.46], [-3.05, 6.83, 19.11], [-0.99, 8.77, 19.75], [-3.05, 10.72, 20.39], [-1.0, 12.67, 21.05], [-3.06, 8.13, 21.71], [-1.01, 10.07, 22.34], [-3.07, 11.99, 22.97], [-1.02, 7.5, 23.64], [-3.07, 9.41, 24.33], [1.02, 2.91, 2.42], [3.07, 1.0, 3.12], [1.01, 5.48, 3.77], [3.06, 3.56, 4.4], [1.0, 1.61, 5.05], [3.06, 6.16, 5.69], [0.99, 4.2, 6.34], [3.04, 2.24, 7.0], [0.97, 0.27, 7.65], [3.04, 4.85, 8.27], [0.94, 2.85, 8.91], [3.04, 0.92, 9.56], [0.96, 5.48, 10.14], [2.9, 3.45, 10.73], [0.99, 1.56, 11.6], [2.79, 6.27, 12.05], [3.12, 2.3, 13.33], [0.93, 4.34, 13.58], [3.14, 6.15, 14.7], [1.08, 1.73, 15.17], [3.14, 3.59, 15.84], [1.06, 5.48, 16.48], [3.12, 1.02, 17.18], [1.06, 2.94, 17.81], [3.11, 4.88, 18.44], [1.06, 0.35, 19.13], [3.11, 2.29, 19.76], [1.05, 4.22, 20.39], [3.1, 6.17, 21.04], [1.04, 1.64, 21.72], [3.1, 3.58, 22.34], [1.04, 5.5, 22.97], [3.09, 1.01, 23.64], [1.04, 2.92, 24.33], [1.01, 9.4, 2.41], [3.07, 7.5, 3.11], [1.01, 11.97, 3.78], [3.06, 10.05, 4.4], [1.01, 8.11, 5.03], [3.05, 12.64, 5.72], [0.99, 10.69, 6.35], [3.06, 8.75, 6.98], [0.99, 6.82, 7.6], [3.06, 11.32, 8.31], [0.99, 9.41, 8.91], [3.04, 7.49, 9.55], [0.98, 11.93, 10.28], [3.07, 10.07, 10.93], [0.98, 8.21, 11.51], [3.07, 12.62, 12.05], [3.06, 8.79, 13.38], [1.0, 10.87, 13.36], [3.08, 12.69, 14.69], [1.07, 8.09, 15.2], [3.09, 10.1, 15.81], [1.1, 12.02, 16.56], [3.12, 7.49, 17.17], [1.07, 9.41, 17.81], [3.12, 11.37, 18.46], [1.06, 6.81, 19.1], [3.1, 8.76, 19.76], [1.06, 10.72, 20.4], [3.1, 12.67, 21.05], [1.04, 8.12, 21.7], [3.1, 10.07, 22.35], [1.04, 11.99, 22.97], [3.08, 7.5, 23.64], [1.04, 9.4, 24.32], [5.12, 9.4, 2.42], [7.18, 7.49, 3.12], [5.12, 11.98, 3.78], [7.16, 10.05, 4.4], [5.12, 8.1, 5.04], [7.16, 12.64, 5.7], [5.11, 10.68, 6.35], [7.14, 8.72, 6.99], [5.09, 6.78, 7.66], [7.14, 11.33, 8.28], [5.12, 9.38, 8.95], [7.12, 7.43, 9.62], [5.14, 11.94, 10.25], [7.18, 10.04, 10.93], [5.08, 8.11, 11.57], [7.24, 12.6, 12.04], [7.15, 8.73, 13.36], [5.13, 10.86, 13.38], [7.17, 12.64, 14.71], [5.14, 8.14, 15.18], [7.18, 10.07, 15.81], [5.14, 11.99, 16.5], [7.23, 7.53, 17.2], [5.15, 9.42, 17.8], [7.2, 11.36, 18.43], [5.16, 6.83, 19.12], [7.2, 8.78, 19.77], [5.16, 10.72, 20.4], [7.21, 12.66, 21.04], [5.15, 8.12, 21.72], [7.2, 10.07, 22.35], [5.15, 11.99, 22.97], [7.19, 7.5, 23.64], [5.14, 9.4, 24.33], [3.91, 4.43, 12.42]]}, "run_times": ["search for forms and paths on the learned potential PET-MAD, 12 runs (108 to 161 atoms): 2 to 357 s each on 8 vCPUs (AMD EPYC, Intel Xeon).", "search for forms and paths on the learned potential PET-MAD (161 atoms): 1,475 s on 16 vCPUs (Intel Xeon).", "force constants on the learned potential PET-MAD, from which DFT's optimiser starts, 9 runs (160 to 161 atoms): 42 to 112 s each on 8 vCPUs (AMD EPYC, Intel Xeon).", "r²SCAN relaxations of forms, paths and saddles in the DFT code, 7 runs (160 to 161 atoms): 13 to 79 s each on one H100.", "r²SCAN single point, with a search for lower electronic states, in the DFT code, 15 runs (108 to 161 atoms): 46 to 69 s each on one H100.", "PBEsol stresses of the perfect crystal, for its lattice, in the DFT code (1 atoms): 7 s on 16 vCPUs (AMD EPYC).", "PBEsol single point, with a search for lower electronic states, in the DFT code, 2 runs (160 atoms): 419 to 435 s each on 32 vCPUs (AMD EPYC, Intel Xeon).", "RPBE stresses of the perfect crystal, for its lattice, in the DFT code (1 atoms): 5 s on 16 vCPUs (AMD EPYC).", "RPBE single point, with a search for lower electronic states, in the DFT code, 2 runs (160 atoms): 443 to 638 s each on 32 vCPUs (AMD EPYC).", "r²SCAN relaxations of forms, paths and saddles in the DFT code, 3 runs (161 atoms): 111 to 876 s each on 16 vCPUs (AMD EPYC).", "PBEsol single point, with a search for lower electronic states, in the DFT code, 7 runs (108 to 161 atoms): 25 to 34 s each on one H100.", "RPBE single point, with a search for lower electronic states, in the DFT code, 7 runs (108 to 161 atoms): 18 to 42 s each on one H100.", "r²SCAN single point, with a search for lower electronic states, in the DFT code (160 atoms): 633 s on 32 vCPUs (AMD EPYC).", "r²SCAN relaxations of forms, paths and saddles in the DFT code, 4 runs (108 to 109 atoms): 285 to 956 s each on 8 vCPUs (Intel Xeon).", "r²SCAN single point, with a search for lower electronic states, in the DFT code (108 atoms): 299 s on 16 vCPUs (Intel Xeon 6975P-C).", "PBEsol single point, with a search for lower electronic states, in the DFT code (108 atoms): 161 s on 16 vCPUs (AMD EPYC 9755).", "RPBE single point, with a search for lower electronic states, in the DFT code (108 atoms): 190 s on 16 vCPUs (AMD EPYC 9755)."]}